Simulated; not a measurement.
{"reaction": "MoOCl4 + Si(NH2)(OSiH3)3 → MoO(NHSi(OSiH3)3)Cl3 + HCl", "site": "Si(NH2)(OSiH3)3 stands for an amino group on oxide. The surface is silicon oxynitride.", "what": "Exchange. It breaks Mo–Cl and H–N, and makes Mo–N and H–Cl.", "about": "In area-selective deposition, unwanted growth often starts at a few sites or flaws of the surface that should stay bare. This is one first reaction at such a site, of a precursor, a fragment of one, an inhibitor, a co-reactant or a by-product. The second reactant is a small molecule that stands for one site of a surface, and its other groups only cap the bonds that would go on into the solid. It's free in the gas, so it lacks the solid's stiffness, crowding and neighbouring sites, and a cap that bends round and binds can set a value or a trend. Each molecule is taken as a monomer, though some dimerise, as many of Al's do. The entropies and rates are those of two free molecules, so they don't give a chance of sticking to a surface. The reaction was listed by rule, so the same pair may react faster in another way, and its molecules may never have been made. A complex may be held by a cap, and needn't be the lowest. Formulas show which atoms were joined at the start, and no multiple bonds.", "method": {"program": "PySCF 2.15.1, in Gaussian basis sets with density fitting. Elements beyond Kr have scalar-relativistic core potentials, and lighter ones no relativity.", "search": "The learned potential OrbMol-v2 searched each molecule's shapes, conformers and spins. It sought the path from random guesses with the bonds half made, and by drawing the free molecules together, and followed each saddle down on both sides. Isomers of one complex are taken to interconvert freely.", "structures": "The lowest few forms of each molecule and the lowest path's saddles were relaxed in ωB97X-D3(BJ), in def2-TZVP with def2-SVP on C and H. So were that path's intermediates, and the reactants' complex and the deepest one where the potential binds them by over 34 kJ/mol, in one whole spin. That functional also gave the harmonic vibrations (by finite differences), the dipoles, the Mayer bond orders and the Hirshfeld charges, whose free atoms are spherical, spin-restricted Hartree–Fock ones.", "energies": "Single points on those structures in def2-TZVPD, with no counterpoise correction. ωB97M-V is the main method, and each molecule has the spin that is lowest in it. Open shells are unrestricted, and so is a singlet saddle, pair's complex or molecule with a partly filled d shell, where ωB97X-D3(BJ) finds that lower. Those states were tested for stability only in that functional, from which the others start. The d⁰ molecules of Cr, Ru and Os were tested too, unless a doubt says otherwise, but are taken as open shells only where all four functionals prefer that by 8 kJ/mol or more, since exact exchange favours it. Other singlet molecules are restricted and untested. r²SCAN has no exact exchange, and usually puts barriers too low. Spin–orbit coupling is left out, but for the levels of free O, OH and halogen atoms, which are from separate first-order PBE0 runs in our DFT code.", "thermal_terms": "Ideal gases at 1 bar, of rigid rotors with unscaled harmonic vibrations, each in one conformer. The entropy of modes under about 100 cm⁻¹ is damped by Grimme's formula. All the methods share these terms.", "rates": "Transition-state theory from the free reactants over each saddle, with Eckart's tunnelling. That is in series with their meeting, as hard spheres 5 Å across, and with the products' parting, by detailed balance with such a meeting (or for a single product, with its falling apart at kT/h). They're forward rates, in the limit of high pressure, with any complex in a steady state. An error of 10 kJ/mol changes one eightfold at 300 °C. The shared entropies' error can be tenfold too, and isn't in the spread."}, "known_errors": ["Against measurements on small molecules, ωB97M-V missed three of our five marks. Its reaction enthalpies are off by 7 kJ/mol on average (8%) in 27 cases with no transition metal, which passed, and by 20 (24%) in 14 with one, which missed. Its 16 rates of abstraction are off threefold on average, which passed. Its 12 other rates are off twentyfold, and their changes between like cases by 106%, which missed. The worst are its only two of transition metals: Ti(NMe2)4 with NH3 is ten million times too slow, for no known reason, and Fe(CO)4 with H2, which changes spin, 20,000 times too fast. Its 20 activation energies are off by 7 kJ/mol (42%), which missed. In that order CCSD(T), which lacks that Ti case, is off by 6%, 16%, elevenfold, eightfold and 21%. Four more cases have no calculated rate. Nearly all the rates are of silanes and germanes, and none is of Mo, W, Ru, Rh or Ir, nor of an exchange between centres, a silylation, an addition to an oxo or a transfer of O.", "In 47 random cases with a rate, most of them small, a separate search from other random starts gave one over ten times higher in 1 (2%), by 300,000 times, and over ten times lower in 2.", "DFT refines only the potential's lowest saddle for a stage, unless that fails. ", "No site's model was checked against a measurement on a surface. So a small difference between two sites may be chance."], "molecules": {"MoOCl4": {"spin": "singlet", "reacting_bonds": ["Mo–Cl 2.27 Å, order 1.09"], "charges_e": ["Mo +0.82"], "dipole_D": 0.01, "symmetry_number": 4}, "Si(NH2)(OSiH3)3": {"spin": "singlet", "reacting_bonds": ["H–N 1.01 Å, order 0.93"], "dipole_D": 1.16, "symmetry_number": 1}, "MoO(NHSi(OSiH3)3)Cl3": {"spin": "singlet", "reacting_bonds": ["Mo–N 1.89 Å, order 1.23"], "charges_e": ["Mo +0.84"], "dipole_D": 4.44, "symmetry_number": 1}, "HCl": {"spin": "singlet", "reacting_bonds": ["H–Cl 1.28 Å, order 0.99"], "dipole_D": 1.26, "symmetry_number": 1}}, "reaction_enthalpy_at_298_K_kJ_mol": {"ωB97M-V": -29.6, "PW6B95-D3(BJ)": -28.2, "PBE0-D3(BJ)": -18.2, "r²SCAN-D4": -5.7, "range": "23.9 kJ/mol, 117% of their mean size", "signs": "agree"}, "of_which_zero_point_kJ_mol": -7.0, "reaction_entropy_at_298_K_J_mol_K": -75.5, "ωB97M-V_reaction_free_energy_at_1_bar_kJ_mol": {"100 °C": -1.7, "200 °C": 5.3, "300 °C": 12.0, "400 °C": 18.5}, "paths": [{"whole_spin": "singlet", "tries": 224, "path": "The lowest found. A lower one may exist.", "stages": [{"saddle_between": "the reactants' complex and the products' complex, by descents on the potential, whose saddle is like this one", "imaginary_mode_cm-1": "526i", "enthalpy_over_the_free_reactants_at_298_K_kJ_mol": {"ωB97M-V": 15.7, "PW6B95-D3(BJ)": 12.8, "PBE0-D3(BJ)": 9.9, "r²SCAN-D4": 14.8, "range": "5.8 kJ/mol, 44% of their mean size", "signs": "agree"}, "of_which_zero_point_kJ_mol": -6.4, "entropy_at_298_K_J_mol_K": -214.0, "parting": ["Mo–Cl 2.97 Å, order 0.37", "H–N 1.46 Å, order 0.20"], "forming": ["Mo–N 2.06 Å, order 0.76", "H–Cl 1.43 Å, order 0.69"], "charge_on_the_first_reactants_atoms_e": 0.1, "structure_Å": "Mo 0.00 0.00 0.00; Cl 1.79 -1.04 0.87; Cl 0.00 -1.25 -1.90; Cl 2.04 1.43 -1.63; Cl 0.29 1.81 1.36; O -1.28 -0.68 0.74; N -0.76 1.45 -1.26; H -0.95 2.31 -0.75; H 0.63 1.64 -1.69; Si -1.98 1.18 -2.47; O -1.33 0.78 -3.90; Si -0.09 1.21 -4.90; H 0.95 0.16 -4.84; H -0.63 1.32 -6.27; H 0.46 2.51 -4.47; O -3.01 0.03 -2.01; Si -3.40 -1.55 -2.24; H -2.80 -2.05 -3.50; H -2.92 -2.35 -1.09; H -4.88 -1.64 -2.33; O -2.75 2.60 -2.58; Si -3.47 3.43 -3.81; H -4.64 2.68 -4.32; H -2.49 3.64 -4.91; H -3.90 4.74 -3.27"}], "lowest_complexes_found": [{"what": "the reactants' complex", "enthalpy_over_the_free_reactants_at_298_K_kJ_mol": {"ωB97M-V": -82.9, "PW6B95-D3(BJ)": -87.8, "PBE0-D3(BJ)": -81.1, "r²SCAN-D4": -73.6, "range": "14.2 kJ/mol, 17% of their mean size", "signs": "agree"}, "entropy_at_298_K_J_mol_K": -200.7, "parting": ["Mo–Cl 2.29 Å, order 1.09", "H–N 1.02 Å, order 0.91"], "forming": ["Mo–N 2.44 Å, order 0.36", "H–Cl 2.77 Å, order 0.00"], "charge_on_the_first_reactants_atoms_e": 0.0}]}], "rates": {"°C": [100, 200, 300, 400], "log10_rate_constant_cm3_per_molecule_and_s": {"ωB97M-V": [-19.8, -19.2, -18.9, -18.6], "PW6B95-D3(BJ)": [-19.4, -18.9, -18.6, -18.3], "PBE0-D3(BJ)": [-19.0, -18.6, -18.3, -18.1], "r²SCAN-D4": [-19.7, -19.1, -18.8, -18.5], "range": [0.8, 0.6, 0.6, 0.5]}, "ωB97M-V_log10_chance_per_collision": [-10.1, -9.6, -9.3, -9.0], "ωB97M-V_limited_at_300_°C_by": "a saddle", "ωB97M-V_tunnelling_factor_at_the_highest_saddle": [1.2, 1.1, 1.1, 1.1]}, "doubts": ["Some of these results are doubtful; see the notes after them."], "notes_on_the_results": {"doubts": ["In the product the new group has bent back and binds the metal again (Mo–O 2.48 Å, order 0.16), which lowers its enthalpy and entropy. A surface may not allow that, unless it's by a neighbouring group of the site itself."]}, "run_times": ["search over shapes, conformers and spins, with the learned potential OrbMol-v2, 4 runs (2 to 23 atoms): 10 to 281 s each on 4 vCPUs (AMD EPYC, Intel Xeon).", "ωB97X-D3(BJ) relaxations and vibrations, and single points in four functionals, in PySCF (6 atoms): 326 s on 8 vCPUs (AMD EPYC).", "ωB97X-D3(BJ) relaxations and vibrations, and single points in four functionals, in PySCF (19 atoms): 1,183 s on 16 vCPUs (AMD EPYC).", "ωB97X-D3(BJ) relaxations and vibrations, and single points in four functionals, in PySCF (23 atoms): 6,025 s on 32 vCPUs (AMD EPYC).", "ωB97X-D3(BJ) relaxations and vibrations, and single points in four functionals, in PySCF (2 atoms): 8 s on 4 vCPUs (AMD EPYC).", "search for a reaction's path, with the learned potential OrbMol-v2, 2 runs (25 atoms): 564 to 986 s each on 16 vCPUs (AMD EPYC, Intel Xeon).", "ωB97X-D3(BJ) saddle search and vibrations, and single points in four functionals, in PySCF (25 atoms): 4,669 s on 32 vCPUs (AMD EPYC).", "ωB97X-D3(BJ) relaxation of a complex, its vibrations, and single points in four functionals, in PySCF (25 atoms): 6,394 s on 32 vCPUs (AMD EPYC)."]}